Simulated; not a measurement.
{"formula": "CaLa4Cu6S10", "space_group": "P-1", "property": "infrared spectrum", "method": {"name": "r²SCAN, from the harmonic vibrations at Γ and the Born charges", "program": "dft", "known_error": "In our tests of r²SCAN on 200 measured infrared and Raman lines of 41 crystals, half of the frequencies were within 1.6% and nine in ten within 7%, soft ones worst, but no intensity was compared with a measurement."}, "notes": ["By symmetry, the optical modes are 30Ag, seen in Raman spectra alone; and 30Au, seen in infrared spectra alone.", "Only a few kinds of bond are examined in naming a mode's motion, so it may also stretch others.", "The lines are at their harmonic, transverse frequencies. Stability away from Γ wasn't calculated. Intensities are areas, averaged over directions and for a mole of the formula as it's written. A relative one has the largest as 100, and is null where symmetry forbids the line. Only the main shares of the kinetic energy are given.", "The remaining notes are on the crystal's structure and ground state.", "r²SCAN puts Cu's and Ag's filled d levels too high, so such a compound's gap is typically 0.6 to 1.1 eV too narrow, and can close."], "structure": {"cell": {"a": 6.647, "b": 7.354, "c": 8.931, "alpha": 95.66, "beta": 105.8, "gamma": 90.33}, "sites": [["Ca", "1a", 0, 0, 0], ["La", "2i", 0.2265, 0.4273, 0.3314], ["La", "2i", 0.4354, 0.0902, 0.7446], ["Cu", "2i", 0.0607, 0.8335, 0.4505], ["Cu", "2i", 0.161, 0.3958, 0.9274], ["Cu", "2i", 0.2725, 0.6993, 0.8476], ["S", "2i", 0.0318, 0.9046, 0.7042], ["S", "2i", 0.1774, 0.407, 0.6723], ["S", "2i", 0.1942, 0.6781, 0.0864], ["S", "2i", 0.3786, 0.207, 0.0778], ["S", "2i", 0.4131, 0.7711, 0.4989]], "relaxed_in": "r²SCAN", "starting_structure": "a guess, made by putting other elements into another crystal's structure, and relaxing or resizing it with learned potentials"}, "values": {"infrared_active_lines": 30, "strongest_line_cm-1": 204, "its_intensity_km_per_mol": 1082, "total_intensity_km_per_mol": 7875, "highest_polar_longitudinal_frequency_cm-1": 335, "lines": [{"frequency_cm-1": 61, "symmetry": "Ag", "relative_intensity": null, "raman_active": true, "kinetic_energy": "Cu 92%"}, {"frequency_cm-1": 68, "symmetry": "Ag", "relative_intensity": null, "raman_active": true, "kinetic_energy": "La 60%, Cu 34%"}, {"frequency_cm-1": 71, "symmetry": "Au", "relative_intensity": 0, "raman_active": false, "kinetic_energy": "Cu 76%, La 16%"}, {"frequency_cm-1": 74, "symmetry": "Au", "relative_intensity": 0, "raman_active": false, "kinetic_energy": "Cu 77%, La 16%"}, {"frequency_cm-1": 77, "symmetry": "Au", "relative_intensity": 4, "raman_active": false, "kinetic_energy": "Cu 67%, La 23%"}, {"frequency_cm-1": 77, "symmetry": "Ag", "relative_intensity": null, "raman_active": true, "kinetic_energy": "Cu 83%"}, {"frequency_cm-1": 83, "symmetry": "Ag", "relative_intensity": null, "raman_active": true, "kinetic_energy": "La 74%, Cu 20%"}, {"frequency_cm-1": 86, "symmetry": "Au", "relative_intensity": 3, "raman_active": false, "kinetic_energy": "La 86%"}, {"frequency_cm-1": 88, "symmetry": "Ag", "relative_intensity": null, "raman_active": true, "kinetic_energy": "La 56%, Cu 37%"}, {"frequency_cm-1": 89, "symmetry": "Ag", "relative_intensity": null, "raman_active": true, "kinetic_energy": "La 55%, Cu 37%"}, {"frequency_cm-1": 92, "symmetry": "Au", "relative_intensity": 0, "raman_active": false, "kinetic_energy": "Cu 77%"}, {"frequency_cm-1": 96, "symmetry": "Ag", "relative_intensity": null, "raman_active": true, "kinetic_energy": "Cu 78%"}, {"frequency_cm-1": 97, "symmetry": "Au", "relative_intensity": 3, "raman_active": false, "kinetic_energy": "Cu 70%, La 18%"}, {"frequency_cm-1": 98, "symmetry": "Ag", "relative_intensity": null, "raman_active": true, "kinetic_energy": "Cu 73%, La 16%"}, {"frequency_cm-1": 100, "symmetry": "Au", "relative_intensity": 8, "raman_active": false, "kinetic_energy": "Cu 55%, La 36%"}, {"frequency_cm-1": 102, "symmetry": "Ag", "relative_intensity": null, "raman_active": true, "kinetic_energy": "Cu 74%, La 16%"}, {"frequency_cm-1": 104, "symmetry": "Au", "relative_intensity": 11, "raman_active": false, "kinetic_energy": "La 52%, Cu 37%"}, {"frequency_cm-1": 108, "symmetry": "Ag", "relative_intensity": null, "raman_active": true, "kinetic_energy": "Cu 83%"}, {"frequency_cm-1": 111, "symmetry": "Ag", "relative_intensity": null, "raman_active": true, "kinetic_energy": "Cu 51%, La 41%"}, {"frequency_cm-1": 112, "symmetry": "Au", "relative_intensity": 16, "raman_active": false, "kinetic_energy": "Cu 45%, La 40%"}, {"frequency_cm-1": 114, "symmetry": "Ag", "relative_intensity": null, "raman_active": true, "kinetic_energy": "Cu 49%, La 40%"}, {"frequency_cm-1": 125, "symmetry": "Ag", "relative_intensity": null, "raman_active": true, "kinetic_energy": "La 71%, Cu 22%"}, {"frequency_cm-1": 126, "symmetry": "Au", "relative_intensity": 15, "raman_active": false, "kinetic_energy": "Cu 63%, La 23%"}, {"frequency_cm-1": 130, "symmetry": "Au", "relative_intensity": 5, "raman_active": false, "kinetic_energy": "Cu 75%"}, {"frequency_cm-1": 137, "symmetry": "Ag", "relative_intensity": null, "raman_active": true, "kinetic_energy": "La 78%, Cu 16%"}, {"frequency_cm-1": 139, "symmetry": "Ag", "relative_intensity": null, "raman_active": true, "kinetic_energy": "Cu 57%, La 26%, S 17%"}, {"frequency_cm-1": 140, "symmetry": "Au", "relative_intensity": 8, "raman_active": false, "kinetic_energy": "La 55%, Cu 20%, S 15%"}, {"frequency_cm-1": 160, "symmetry": "Au", "relative_intensity": 28, "raman_active": false, "kinetic_energy": "S 40%, La 23%, Cu 19%"}, {"frequency_cm-1": 166, "symmetry": "Au", "relative_intensity": 69, "raman_active": false, "kinetic_energy": "S 60%, Ca 18%"}, {"frequency_cm-1": 175, "symmetry": "Au", "relative_intensity": 59, "raman_active": false, "kinetic_energy": "S 58%, Ca 23%", "motion": "stretches Cu–S"}, {"frequency_cm-1": 177, "symmetry": "Ag", "relative_intensity": null, "raman_active": true, "kinetic_energy": "S 93%"}, {"frequency_cm-1": 179, "symmetry": "Au", "relative_intensity": 40, "raman_active": false, "kinetic_energy": "S 36%, Ca 32%, Cu 21%"}, {"frequency_cm-1": 194, "symmetry": "Au", "relative_intensity": 27, "raman_active": false, "kinetic_energy": "S 55%, Ca 33%"}, {"frequency_cm-1": 198, "symmetry": "Ag", "relative_intensity": null, "raman_active": true, "kinetic_energy": "S 88%", "motion": "stretches Cu–S"}, {"frequency_cm-1": 204, "symmetry": "Au", "relative_intensity": 100, "raman_active": false, "kinetic_energy": "S 79%"}, {"frequency_cm-1": 212, "symmetry": "Au", "relative_intensity": 69, "raman_active": false, "kinetic_energy": "S 64%, Ca 25%"}, {"frequency_cm-1": 217, "symmetry": "Ag", "relative_intensity": null, "raman_active": true, "kinetic_energy": "S 95%"}, {"frequency_cm-1": 219, "symmetry": "Au", "relative_intensity": 56, "raman_active": false, "kinetic_energy": "S 90%"}, {"frequency_cm-1": 219, "symmetry": "Ag", "relative_intensity": null, "raman_active": true, "kinetic_energy": "S 86%", "motion": "stretches Cu–S"}, {"frequency_cm-1": 225, "symmetry": "Ag", "relative_intensity": null, "raman_active": true, "kinetic_energy": "S 88%", "motion": "stretches Cu–S"}, {"frequency_cm-1": 226, "symmetry": "Au", "relative_intensity": 41, "raman_active": false, "kinetic_energy": "S 82%", "motion": "stretches Cu–S"}, {"frequency_cm-1": 233, "symmetry": "Ag", "relative_intensity": null, "raman_active": true, "kinetic_energy": "S 91%"}, {"frequency_cm-1": 234, "symmetry": "Au", "relative_intensity": 46, "raman_active": false, "kinetic_energy": "S 78%", "motion": "stretches Cu–S"}, {"frequency_cm-1": 238, "symmetry": "Ag", "relative_intensity": null, "raman_active": true, "kinetic_energy": "S 92%"}, {"frequency_cm-1": 246, "symmetry": "Ag", "relative_intensity": null, "raman_active": true, "kinetic_energy": "S 88%", "motion": "stretches Cu–S"}, {"frequency_cm-1": 248, "symmetry": "Au", "relative_intensity": 31, "raman_active": false, "kinetic_energy": "S 82%"}, {"frequency_cm-1": 259, "symmetry": "Au", "relative_intensity": 28, "raman_active": false, "kinetic_energy": "S 91%", "motion": "stretches Cu–S"}, {"frequency_cm-1": 260, "symmetry": "Ag", "relative_intensity": null, "raman_active": true, "kinetic_energy": "S 93%", "motion": "stretches Cu–S"}, {"frequency_cm-1": 269, "symmetry": "Au", "relative_intensity": 11, "raman_active": false, "kinetic_energy": "S 78%, Ca 17%", "motion": "stretches Cu–S"}, {"frequency_cm-1": 270, "symmetry": "Ag", "relative_intensity": null, "raman_active": true, "kinetic_energy": "S 92%", "motion": "stretches Cu–S"}, {"frequency_cm-1": 273, "symmetry": "Au", "relative_intensity": 15, "raman_active": false, "kinetic_energy": "S 82%"}, {"frequency_cm-1": 276, "symmetry": "Ag", "relative_intensity": null, "raman_active": true, "kinetic_energy": "S 92%", "motion": "stretches Cu–S"}, {"frequency_cm-1": 281, "symmetry": "Au", "relative_intensity": 5, "raman_active": false, "kinetic_energy": "S 84%", "motion": "stretches Cu–S"}, {"frequency_cm-1": 286, "symmetry": "Ag", "relative_intensity": null, "raman_active": true, "kinetic_energy": "S 95%", "motion": "stretches Cu–S"}, {"frequency_cm-1": 295, "symmetry": "Ag", "relative_intensity": null, "raman_active": true, "kinetic_energy": "S 93%", "motion": "stretches Cu–S"}, {"frequency_cm-1": 303, "symmetry": "Au", "relative_intensity": 3, "raman_active": false, "kinetic_energy": "S 89%", "motion": "stretches Cu–S"}, {"frequency_cm-1": 308, "symmetry": "Au", "relative_intensity": 13, "raman_active": false, "kinetic_energy": "S 78%, Ca 20%", "motion": "stretches Cu–S"}, {"frequency_cm-1": 314, "symmetry": "Ag", "relative_intensity": null, "raman_active": true, "kinetic_energy": "S 96%", "motion": "stretches Cu–S"}, {"frequency_cm-1": 328, "symmetry": "Au", "relative_intensity": 12, "raman_active": false, "kinetic_energy": "S 91%", "motion": "stretches Cu–S"}, {"frequency_cm-1": 331, "symmetry": "Ag", "relative_intensity": null, "raman_active": true, "kinetic_energy": "S 95%", "motion": "stretches Cu–S"}]}, "ground_state": {"method": "r²SCAN", "program": "dft", "energy_above_hull_meV_per_atom": 4, "magnetic_order": "none"}, "notes_on_the_results": {"notes": ["The Born charges, as means over directions and each element's atoms, are 2.49 for Ca, 4.49 for La, 0.63 for Cu and −2.43 for S. A line's dipole needn't follow from the mean Born charges, since their principal values run from 0.32 to 0.96 for Cu and from −3.27 to −1.71 for S."]}, "run_times": {"this_property": ["r²SCAN DFPT Γ-point phonons, permittivity and Born charges with their ground state (21 atoms, 40 k-points, further k-points of its own for the field's response): 88 s on 16 vCPUs (AMD EPYC)."]}}